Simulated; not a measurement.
{"formula": "Fr4Tl5As", "space_group": "I4", "property": "Bader charges", "method": {"name": "r²SCAN, with Bader's analysis of the density", "program": "our DFT code", "known_error": "In our tests on over 100 crystals, our DFT code's and VASP's mean charges of an element differed by 0.01 e in the median, and by about 0.3 e at most, in perchlorates, where our DFT code's match a calculation with all the electrons."}, "notes": ["Sites are numbered by element in the order of the structure's list, and are given only where an element's atoms differ by 0.05 e or more.", "A Bader charge is not an oxidation state: in a salt it's usually smaller, and in an alloy it also counts how the atoms share the space.", "Our own script averages the atoms' charges, and gives any maximum of the density on a bond between two like atoms of a non-metal or metalloid to those atoms.", "The values leave out spin–orbit coupling.", "The remaining notes are on the crystal's structure and ground state.", "Nearly all the compounds of Fr from which the hull is built are copies of like elements' compounds, so a missing competing phase is likelier than usual.", "With spin–orbit coupling a gap in r²SCAN is usually too narrow, so it needn't be nearer the real one than the gap without."], "caution": "The crystal's structure or ground state is in some doubt; see the notes after the results.", "structure": {"cell": {"a": 11.187, "c": 7.922}, "sites": [["Fr", "8c", 0.0586, 0.2846, 0], ["Tl", "2a", 0, 0, 0.7104], ["Tl", "8c", 0.0726, 0.2102, 0.4894], ["As", "2a", 0, 0, 0.3047]], "relaxed_in": "r²SCAN", "starting_structure": "a guess, made by putting other elements into another crystal's structure, with its cell estimated from like compounds, by learned potentials and a fit to DFT's volumes"}, "values": {"mean_charges_e": {"Fr": 0.68, "Tl": -0.36, "As": -0.92}, "charges_of_unlike_sites_e": {"Tl1": -0.46, "Tl2": -0.33}, "mean_basin_volumes_Å3": {"Fr": 53.0, "Tl": 48.3, "As": 37.9}}, "ground_state": {"method": "r²SCAN", "program": "our DFT code", "energy_above_hull_meV_per_atom": 1, "magnetic_order": "none"}, "notes_on_the_results": {"notes": ["The remaining notes are on the crystal's structure and ground state.", "In r²SCAN, a gap as narrow as this crystal's is often half the real one, or less."]}, "run_times": {"this_property": ["Our DFT code, r²SCAN single point with Bader charges (10 atoms, 96 k-points): 50 s on 4 vCPUs (Intel Xeon)."]}}